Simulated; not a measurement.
{"subject": "Diffusion of the Ti interstitial along the coincidence interface of C54 TiSi2(001) with bcc Ta(110)", "series": ["Interstitials diffusing along the coincidence interface of C54 TiSi2(001) with bcc Ta(110), in which the moving element changes", "Diffusion of the Ti interstitial along interfaces of TiSi2 (C54), in which the liner or cap changes"], "method": "Plane-wave PAW r²SCAN, at a cutoff of 360 eV, with no spin–orbit coupling, zero-point energy, tunnelling or entropy. The periodic cell has 168 sites and one defect, 8.2 Å from its images. Its size is fixed, as are the atoms at its second interface, 13.0 Å away through the TiSi2 and 9.3 Å on the other side. The perfect crystal's cell has 96 sites, and meshes that are about as dense. The perfect crystal's lowest form was also relaxed in r²SCAN in a cell of 384 sites. That changes its lowest energy by -0.21 eV in r²SCAN, and the segregation energies count from there. PBEsol and RPBE take r²SCAN's change. The perfect crystal's barriers are still the smaller cell's. A learned potential proposed the defect's forms and the hops between them, some of several atoms at once, from 4.5 Å into the TiSi2, where heights are negative, to 1.0 Å beyond the interface. An optimiser of ours then relaxed on r²SCAN's forces the forms that might be lowest, and the forms and saddles of the lowest routes, aiming at 0.03 eV/Å, on 3 k-points and with a Gaussian smearing of 0.25 eV. Those runs had no spin. Hops in which atoms pass from site to site in a ring round the cell, or that take an antisite about half its width from the rest of the defect, were left out. Each relaxed hop was traced from end to end, in steps that move no atom by more than about 1 Å, so a short one may have no points but its ends and its top. No frequencies were calculated. Each energy is a single point on 22 k-points, with a search for lower electronic states, extrapolated from a smearing of 0.15 eV. There the program solves a few k-points and interpolates to the rest, and the search's trials take a coarser mesh. The other methods are such single points on r²SCAN's deciding structures, on 22 k-points, scaled to their own volume of TiSi2: PBEsol (330 eV, lengths × 0.996) and RPBE (330 eV, lengths × 1.0114). Lengths, charges and moments are r²SCAN's. A route is a chain of hops that carries the defect on without end, at least partly along the named direction, and its migration barrier is its highest point over that defect's lowest form. Forms with Ti on the other element's site, beside an extra atom of that, were sought too, and a barrier counts from one if it's lowest. Hops to them weren't sought systematically, though any that turned up count, and that atom wasn't followed away. The clean interface has the crystal's composition, and a strongly bound defect may mean that a real one doesn't. Each migration barrier counts from the lowest state in its own cell, so where the interface binds the mover it can have a higher one than the crystal and still carry more.", "known_errors": "In random cases without a gap, a second search, twice as hard and on another potential, changed the easiest direction's value by 0.03 eV on average (2% of the mean value), and by over 0.1 eV in 4 of 32, and the other direction's by 0.02 eV on average (1% of the mean value), and by over 0.1 eV in 3 of 32. In tests, mostly of metals' grain boundaries, a new search in a cell of about twice the area changed the easiest direction's value by 0.15 eV on average (8% of the mean value), and by over 0.1 eV in 7 of 12, and the other direction's by 0.13 eV on average (6% of the mean value), and by over 0.1 eV in 3 of 11. One ordered boundary or interface at 0 K isn't a real one, which is more disordered and has many routes. ", "lab_check": "This sort missed its lab check, of activation energies along wires' interfaces. Differences between liners or caps were off by 0.39 eV, or 128% of their measured size. Real liners and caps are often amorphous, and ours are crystals.", "clean_interface": {"method": "r²SCAN", "surface_cells_of_wire_and_partner": [6, 15], "angle_between_their_shortest_lattice_vectors_deg": 10.7, "wire_strain_percent": 0, "partner_principal_strains_percent": [1.6, 0.2], "wire_thickness_A": 13.0, "partner_thickness_A": 9.3, "wire_atoms_in_a_full_layer": 18, "wire_atoms_added_at_the_interface": 0, "wires_outer_layers": [{"atoms": 18, "spacing_from_the_partners_first_layer_A": 2.25}], "pairs_across_the_interface": {"Si-Ta": {"shortest_A": 2.52, "within_3.37_A": {"pairs_per_nm2": 28.8, "mean_A": 2.77}}, "Ti-Ta": {"shortest_A": 2.63, "within_3.96_A": {"pairs_per_nm2": 22.9, "mean_A": 3.26}}}, "work_of_separation_J_m2": 3.99, "work_of_adhesion_against_a_perfect_face_J_m2": 3.99, "work_of_parting_one_layer_within_the_wire_J_m2": 2.99, "found_by": "learned potentials' searches over translations and the number of the wire's formula units, with the lowest forms relaxed in r²SCAN. The orientation and termination were chosen, and the interface was kept sharp."}, "doubts": ["Some of these results are doubtful; see the notes after them."], "in_the_perfect_crystal": [{"defect": "the Ti interstitial", "searched": {"PET-MAD": {"starts": 174, "forms": 8, "paths": 549}, "r²SCAN": {"forms": 6, "paths": 5, "further_tops_looked_at": 14}}, "forms": [{"form": "A", "atoms_between_sites": ["Si", "Si", "Ti"], "Ti_atom_farthest_off_a_site": {"neighbours_A": {"Si": [2.4, 2.4, 2.67, 2.67, 2.69, 2.69], "Ti": [2.5, 2.51]}, "next_atom_beyond_those_A": 3.35, "Voronoi_volume_A3": 14.2, "from_the_nearest_Ti_site_A": 2.32, "Bader_charge_e": 0.91}, "host_atoms_well_off_their_sites": 3, "over_the_lowest_form_eV": {"r²SCAN": 0.0}}, {"form": "B", "antisites": ["Ti on Si"], "atoms_between_sites": ["Si", "Si"], "Ti_atom_farthest_off_a_site": {"neighbours_A": {"Si": [2.36, 2.42, 2.47, 2.73, 2.76, 2.79, 2.93], "Ti": [2.45, 2.76, 2.81, 2.83]}, "next_atom_beyond_those_A": 3.5, "Voronoi_volume_A3": 13.5, "from_the_nearest_Ti_site_A": 2.3, "Bader_charge_e": 0.97}, "host_atoms_well_off_their_sites": 3, "over_the_lowest_form_eV": {"r²SCAN": 0.46}}, {"form": "C", "antisites": ["Ti on Si"], "atoms_between_sites": ["Si", "Si"], "Ti_atom_farthest_off_a_site": {"neighbours_A": {"Si": [2.56, 2.58, 2.66, 2.67, 2.75, 2.91, 3.05, 3.13, 3.25], "Ti": [2.57, 2.65, 2.67, 2.89, 2.89]}, "next_atom_beyond_those_A": 4.05, "Voronoi_volume_A3": 14.2, "from_the_nearest_Ti_site_A": 2.44}, "host_atoms_well_off_their_sites": 3, "over_the_lowest_form_eV": {"r²SCAN": 0.47}}, {"form": "D", "antisites": ["Ti on Si"], "atoms_between_sites": ["Si", "Si"], "Ti_atom_farthest_off_a_site": {"neighbours_A": {"Si": [2.47, 2.61, 2.63, 2.64, 2.65, 2.85, 2.86], "Ti": [2.56, 2.58, 2.61, 2.93, 2.97]}, "next_atom_beyond_those_A": 3.4, "Voronoi_volume_A3": 13.6, "from_the_nearest_Ti_site_A": 2.35}, "host_atoms_well_off_their_sites": 3, "over_the_lowest_form_eV": {"r²SCAN": 0.49}}, {"form": "E", "antisites": ["Ti on Si"], "atoms_between_sites": ["Si", "Si"], "Ti_atom_farthest_off_a_site": {"neighbours_A": {"Si": [2.37, 2.48, 2.53, 2.66, 2.74], "Ti": [2.52, 2.58, 2.72, 2.79]}, "next_atom_beyond_those_A": 3.12, "Voronoi_volume_A3": 13.7, "from_the_nearest_Ti_site_A": 2.37}, "host_atoms_well_off_their_sites": 3, "over_the_lowest_form_eV": {"r²SCAN": 0.75}}, {"form": "F", "atoms_between_sites": ["Si", "Si", "Ti"], "Ti_atom_farthest_off_a_site": {"neighbours_A": {"Si": [2.38, 2.43, 2.6, 2.67, 2.74, 2.98], "Ti": [2.42, 2.6]}, "next_atom_beyond_those_A": 3.14, "Voronoi_volume_A3": 14.7, "from_the_nearest_Ti_site_A": 2.17}, "host_atoms_well_off_their_sites": 3, "over_the_lowest_form_eV": {"r²SCAN": 1.16}}], "main_hops": [{"hop": 1, "between_forms": ["A", "B"], "atoms_that_move_A": [["Ti", 1.14], ["Si", 1.06], ["Si", 1.06]], "Ti_at_the_top": {"neighbours_A": {"Si": [2.35, 2.41, 2.52, 2.77, 2.83], "Ti": [2.44, 2.68, 2.86, 2.95]}, "next_atom_beyond_those_A": 2.99, "Voronoi_volume_A3": 13.8}, "top_over_its_two_ends_eV": {"r²SCAN": [0.53, 0.06]}, "top_over_the_lowest_form_eV": {"r²SCAN": 0.53}}, {"hop": 2, "between_forms": ["E", "C"], "atoms_that_move_A": [["Si", 1.26], ["Si", 1.23], ["Si", 0.93]], "Si_at_the_top": {"neighbours_A": {"Si": [2.24, 2.28, 2.4, 2.69], "Ti": [2.44, 2.54, 2.61, 2.71]}, "next_atom_beyond_those_A": 2.96, "Voronoi_volume_A3": 12.9, "Bader_charge_e": -0.86}, "top_over_its_two_ends_eV": {"r²SCAN": [0.09, 0.37]}, "top_over_the_lowest_form_eV": {"r²SCAN": 0.84}}, {"hop": 3, "between_forms": ["B", "C"], "atoms_that_move_A": [["Si", 1.98], ["Si", 1.62], ["Si", 1.29], ["Si", 0.99], ["Ti", 0.95]], "Si_at_the_top": {"neighbours_A": {"Si": [2.21, 2.24, 2.29, 2.32], "Ti": [2.52, 2.55, 2.59, 2.83]}, "next_atom_beyond_those_A": 3.37, "Voronoi_volume_A3": 12.3, "Bader_charge_e": -0.99}, "top_over_its_two_ends_eV": {"r²SCAN": [0.58, 0.57]}, "top_over_the_lowest_form_eV": {"r²SCAN": 1.04}}, {"hop": 4, "between_forms": ["A", "E"], "atoms_that_move_A": [["Si", 1.9], ["Ti", 1.16], ["Si", 1.13], ["Si", 1.01]], "Si_at_the_top": {"neighbours_A": {"Si": [2.24, 2.33, 2.58], "Ti": [2.42, 2.42, 2.54, 2.78]}, "next_atom_beyond_those_A": 2.95, "Voronoi_volume_A3": 13.3}, "top_over_its_two_ends_eV": {"r²SCAN": [1.08, 0.33]}, "top_over_the_lowest_form_eV": {"r²SCAN": 1.08}}], "lowest_route_in_any_direction": {"hops_in_a_repeat": 8, "repeat_A": 4.88, "highest_hop": 4, "migration_barrier_eV": {"r²SCAN": 1.08, "PBEsol": 1.09, "RPBE": 0.95}}}], "at_the_interface": [{"defect": "the Ti interstitial", "searched": {"PET-MAD": {"starts": 372, "forms": 115, "paths": 742}, "r²SCAN": {"forms": 12, "paths": 5, "further_tops_looked_at": 7}}, "forms": [{"form": "A", "atoms_between_sites": ["Si", "Si", "Ti", "Ti"], "Ti_atom_farthest_off_a_site": {"height_A": -2.29, "neighbours_A": {"Si": [2.44, 2.48, 2.56, 2.57, 2.62, 2.71, 2.91], "Ti": [2.72, 2.91]}, "next_atom_beyond_those_A": 3.23, "Voronoi_volume_A3": 14.8, "from_the_nearest_Ti_site_A": 2.55, "Bader_charge_e": 1.13}, "host_atoms_well_off_their_sites": 4, "over_the_lowest_form_eV": {"r²SCAN": 0.0}}, {"form": "B", "atoms_between_sites": ["Si", "Si", "Ti"], "Ti_atom_farthest_off_a_site": {"height_A": -1.18, "neighbours_A": {"Si": [2.54, 2.59, 2.63, 2.7, 2.73, 2.75], "Ta": [2.76, 3.0], "Ti": [2.87, 2.9]}, "next_atom_beyond_those_A": 3.24, "Voronoi_volume_A3": 15.9, "from_the_nearest_Ti_site_A": 2.65}, "host_atoms_well_off_their_sites": 2, "over_the_lowest_form_eV": {"r²SCAN": 0.14}}, {"form": "C", "antisites": ["Ti on Si"], "atoms_between_sites": ["Si", "Si"], "Ti_atom_farthest_off_a_site": {"height_A": -1.22, "neighbours_A": {"Si": [2.46, 2.56, 2.58, 2.66, 2.87, 3.04], "Ta": [2.86, 3.02], "Ti": [2.94]}, "next_atom_beyond_those_A": 3.2, "Voronoi_volume_A3": 16.5, "from_the_nearest_Ti_site_A": 2.74, "Bader_charge_e": 1.16}, "host_atoms_well_off_their_sites": 3, "over_the_lowest_form_eV": {"r²SCAN": 0.16}}, {"form": "D", "atoms_between_sites": ["Si", "Si", "Ti"], "Ti_atom_farthest_off_a_site": {"height_A": -2.54, "neighbours_A": {"Si": [2.52, 2.54, 2.62, 2.71, 2.73, 2.81, 2.81, 3.07], "Ti": [2.79, 2.92, 3.12]}, "next_atom_beyond_those_A": 3.25, "Voronoi_volume_A3": 15.5, "from_the_nearest_Ti_site_A": 2.63, "Bader_charge_e": 1.14}, "host_atoms_well_off_their_sites": 2, "over_the_lowest_form_eV": {"r²SCAN": 0.26}}, {"form": "E", "atoms_between_sites": ["Si", "Si", "Si", "Ti", "Ti"], "Ti_atom_farthest_off_a_site": {"height_A": -1.3, "neighbours_A": {"Si": [2.47, 2.64, 2.65, 2.71, 2.71, 2.71, 2.88], "Ta": [2.83, 3.07], "Ti": [2.84, 3.06]}, "next_atom_beyond_those_A": 3.25, "Voronoi_volume_A3": 15.5, "from_the_nearest_Ti_site_A": 2.56, "Bader_charge_e": 1.16}, "host_atoms_well_off_their_sites": 5, "over_the_lowest_form_eV": {"r²SCAN": 0.59}}, {"form": "F", "atoms_between_sites": ["Si", "Si", "Ti"], "Ti_atom_farthest_off_a_site": {"height_A": -2.37, "neighbours_A": {"Si": [2.45, 2.48, 2.55, 2.56, 2.65, 2.84], "Ti": [2.66, 3.01]}, "next_atom_beyond_those_A": 3.16, "Voronoi_volume_A3": 15.2, "from_the_nearest_Ti_site_A": 2.48, "Bader_charge_e": 1.12}, "host_atoms_well_off_their_sites": 3, "over_the_lowest_form_eV": {"r²SCAN": 0.64}}, {"form": "G", "atoms_between_sites": ["Si", "Si", "Ti"], "Ti_atom_farthest_off_a_site": {"height_A": -2.36, "neighbours_A": {"Si": [2.46, 2.46, 2.59, 2.59, 2.61, 2.83], "Ti": [2.76, 2.77]}, "next_atom_beyond_those_A": 3.09, "Voronoi_volume_A3": 15.0, "from_the_nearest_Ti_site_A": 2.66, "Bader_charge_e": 1.12}, "host_atoms_well_off_their_sites": 2, "over_the_lowest_form_eV": {"r²SCAN": 0.82}}, {"form": "H", "atoms_between_sites": ["Si", "Ti"], "Ti_atom_farthest_off_a_site": {"height_A": -1.22, "neighbours_A": {"Si": [2.37, 2.42, 2.47, 2.53, 2.67], "Ti": [2.81], "Ta": [2.91, 2.96]}, "next_atom_beyond_those_A": 3.09, "Voronoi_volume_A3": 15.0, "from_the_nearest_Ti_site_A": 2.77}, "host_atoms_well_off_their_sites": 2, "over_the_lowest_form_eV": {"r²SCAN": 1.08}}, {"form": "I", "atoms_between_sites": ["Si", "Si", "Ti"], "Ti_atom_farthest_off_a_site": {"height_A": -1.98, "neighbours_A": {"Si": [2.33, 2.41, 2.62, 2.7, 2.75, 2.84], "Ti": [2.58, 2.66]}, "next_atom_beyond_those_A": 3.33, "Voronoi_volume_A3": 15.0, "from_the_nearest_Ti_site_A": 2.17, "Bader_charge_e": 1.0}, "host_atoms_well_off_their_sites": 3, "over_the_lowest_form_eV": {"r²SCAN": 1.45}}, {"form": "J", "atoms_between_sites": ["Si", "Si", "Si", "Ti", "Ti"], "Ti_atom_farthest_off_a_site": {"height_A": -1.31, "neighbours_A": {"Si": [2.42, 2.43, 2.45, 2.5, 2.56, 2.66, 2.72], "Ta": [2.82], "Ti": [2.85]}, "next_atom_beyond_those_A": 3.06, "Voronoi_volume_A3": 13.7, "from_the_nearest_Ti_site_A": 2.02, "Bader_charge_e": 1.09}, "host_atoms_well_off_their_sites": 4, "over_the_lowest_form_eV": {"r²SCAN": 1.51}}, {"form": "K", "atoms_between_sites": ["Si", "Ti"], "Ti_atom_farthest_off_a_site": {"height_A": -1.05, "neighbours_A": {"Si": [2.35, 2.45, 2.58, 2.84, 2.86], "Ta": [2.69], "Ti": [2.73, 2.84]}, "next_atom_beyond_those_A": 3.03, "Voronoi_volume_A3": 15.6, "from_the_nearest_Ti_site_A": 2.35, "Bader_charge_e": 1.0}, "host_atoms_well_off_their_sites": 2, "over_the_lowest_form_eV": {"r²SCAN": 1.98}}], "main_hops": [{"hop": 1, "between_forms": ["I", "G"], "atoms_that_move_A": [["Ti", 1.99], ["Si", 1.61], ["Si", 1.07], ["Si", 0.98]], "Ti_at_the_top": {"height_A": -1.79, "neighbours_A": {"Si": [2.3, 2.39, 2.49, 2.55], "Ti": [2.66, 2.67]}, "next_atom_beyond_those_A": 3.12, "Voronoi_volume_A3": 15.0, "Bader_charge_e": 1.01}, "top_over_its_two_ends_eV": {"r²SCAN": [0.12, 0.74]}, "top_over_the_lowest_form_eV": {"r²SCAN": 1.56}}, {"hop": 2, "between_forms": ["H", "J"], "atoms_that_move_A": [["Si", 1.34], ["Si", 1.27], ["Ti", 1.24]], "Si_at_the_top": {"height_A": -1.04, "neighbours_A": {"Si": [2.32, 2.35], "Ta": [2.54], "Ti": [2.55, 2.59]}, "next_atom_beyond_those_A": 2.85, "Voronoi_volume_A3": 14.6, "Bader_charge_e": -0.66}, "top_over_its_two_ends_eV": {"r²SCAN": [0.77, 0.34]}, "top_over_the_lowest_form_eV": {"r²SCAN": 1.84}}, {"hop": 3, "between_forms": ["I", "K"], "atoms_that_move_A": [["Si", 2.1], ["Ti", 1.2], ["Si", 0.99]], "Si_at_the_top": {"height_A": -1.09, "neighbours_A": {"Ti": [2.29, 2.33, 2.44], "Ta": [2.5], "Si": [2.5]}, "next_atom_beyond_those_A": 2.77, "Voronoi_volume_A3": 14.2, "Bader_charge_e": -1.0}, "top_over_its_two_ends_eV": {"r²SCAN": [1.13, 0.6]}, "top_over_the_lowest_form_eV": {"r²SCAN": 2.58}}, {"hop": 4, "between_forms": ["J", "K"], "atoms_that_move_A": [["Ti", 1.88], ["Ti", 1.61], ["Si", 1.52]], "Ti_at_the_top": {"height_A": -1.24, "neighbours_A": {"Si": [2.45, 2.47, 2.5, 2.79, 2.81, 2.95], "Ti": [2.69, 2.9], "Ta": [2.78]}, "next_atom_beyond_those_A": 3.23, "Voronoi_volume_A3": 15.7, "Bader_charge_e": 1.09}, "top_over_its_two_ends_eV": {"r²SCAN": [1.18, 0.71]}, "top_over_the_lowest_form_eV": {"r²SCAN": 2.69}}], "lowest_route_along_[110]": {"highest_hop": 4, "migration_barrier_eV": {"r²SCAN": 2.69, "PBEsol": 2.36, "RPBE": 2.39}}, "lowest_route_along_the_normal_to_[110]": {"highest_hop": 4, "migration_barrier_eV": {"r²SCAN": 2.69, "PBEsol": 2.36, "RPBE": 2.39}}}], "result": {"in the perfect crystal": {"migration_barrier_eV": {"r²SCAN": 1.08, "PBEsol": 1.09, "RPBE": 0.95}}, "along [110]": {"migration_barrier_eV": {"r²SCAN": 2.69, "PBEsol": 2.36, "RPBE": 2.39}}, "along the normal to [110]": {"migration_barrier_eV": {"r²SCAN": 2.69, "PBEsol": 2.36, "RPBE": 2.39}}, "segregation_energy_eV_negative_if_bound": {"r²SCAN": -2.94, "PBEsol": -2.85, "RPBE": -2.82}, "easiest_top_over_the_lowest_state_in_the_perfect_crystal_eV": {"r²SCAN": -0.25, "PBEsol": -0.49, "RPBE": -0.43}, "easiest_direction_less_the_perfect_crystal_eV": {"r²SCAN": 1.61, "PBEsol": 1.27, "RPBE": 1.44}, "agreement": "The methods agree on the sign. In r²SCAN, PBEsol and RPBE the migration barrier is higher along the interface. They span 0.34 eV, or 21% of the largest.", "with_the_segregation_energy_counted": {"about": "That difference plus the segregation energy is the change in the activation energy of the flux that this defect carries, while it's dilute and in equilibrium with the perfect crystal. A strongly bound one soon fills its sites, and then gains less. Another defect may carry more.", "easiest_direction_less_the_perfect_crystal_eV": {"r²SCAN": -1.33, "PBEsol": -1.58, "RPBE": -1.38}, "agreement": "The methods agree on the sign. In r²SCAN, PBEsol and RPBE that flux has a lower activation energy along the interface. They span 0.25 eV, or 16% of the largest."}, "log10_rates": {"about": "The common logarithm of (kT/h) exp(−E/kT), per second, with that migration barrier as E. The prefactor is assumed, and entropies and correlation are left out, so it may be off by a few powers of ten. It's for a defect that is already there.", "at_100_C": {"easiest direction": {"r²SCAN": -23.4, "PBEsol": -19.0, "RPBE": -19.4, "spread": 4.4}, "perfect crystal": {"r²SCAN": -1.7, "PBEsol": -1.8, "RPBE": 0.1, "spread": 1.9}}, "at_400_C": {"easiest direction": {"r²SCAN": -7.0, "PBEsol": -4.5, "RPBE": -4.7, "spread": 2.5}, "perfect crystal": {"r²SCAN": 5.1, "PBEsol": 5.0, "RPBE": 6.0, "spread": 1.0}}}}, "structures": {"of": "the Ti interstitial, at the interface, relaxed in r²SCAN", "cell_A": [[7.1153, 4.1324, 0.0], [-7.2, 12.3972, 0.0], [-0.6965, -0.1469, 22.2986]], "interface_at_z_A": 11.15, "symbols": "Si Si Si Si Si Si Si Si Si Si Si Si Ta Ta Ta Ta Ta Ta Ta Ta Ta Ta Ta Ta Ta Ta Ta Ti Ti Ti Ti Ti Ti Si Si Si Si Si Si Si Si Si Si Si Si Si Si Si Si Si Si Si Si Si Si Si Si Si Si Si Si Si Si Si Si Si Si Si Si Si Si Si Si Si Si Si Si Si Si Si Si Si Si Si Si Si Si Si Si Si Si Si Si Ta Ta Ta Ta Ta Ta Ta Ta Ta Ta Ta Ta Ta Ta Ta Ta Ta Ta Ta Ta Ta Ta Ta Ta Ta Ta Ta Ta Ta Ta Ta Ta Ta Ta Ta Ta Ta Ta Ta Ta Ta Ta Ta Ta Ta Ti Ti Ti Ti Ti Ti Ti Ti Ti Ti Ti Ti Ti Ti Ti Ti Ti Ti Ti Ti Ti Ti Ti Ti Ti Ti Ti Ti Ti Ti Ti", "lowest_form_A": [[-0.08, 14.17, 21.45], [-5.1, 11.43, 21.92], [4.36, 6.06, 21.52], [-0.28, 2.97, 21.53], [1.97, 9.99, 21.92], [-3.04, 7.26, 21.47], [2.06, 1.67, 21.46], [4.44, 3.23, 21.32], [-0.37, 5.79, 21.33], [2.01, 7.35, 21.45], [-2.85, 10.27, 21.32], [-0.29, 11.15, 21.32], [0.56, 1.54, 19.22], [-5.24, 11.35, 19.42], [-3.63, 8.83, 19.3], [-2.12, 6.43, 19.22], [-0.77, 4.05, 19.29], [4.84, 4.96, 19.28], [-1.02, 14.98, 19.21], [0.49, 12.58, 19.29], [2.1, 10.06, 19.42], [3.51, 7.47, 19.22], [-3.79, 14.38, 19.24], [-2.35, 11.87, 19.16], [-0.79, 9.54, 19.17], [0.66, 7.02, 19.24], [2.04, 4.51, 18.84], [-0.28, 0.28, 21.6], [-2.76, 4.61, 21.6], [-5.12, 8.64, 21.68], [2.04, 4.51, 21.45], [-0.44, 8.49, 21.57], [-2.7, 12.93, 21.56], [1.47, 13.6, 1.46], [-5.64, 12.26, 1.5], [6.24, 5.35, 1.36], [-0.78, 3.95, 1.36], [3.91, 9.44, 1.5], [-3.2, 8.13, 1.46], [-3.27, 13.6, 1.37], [3.98, 3.98, 1.29], [1.48, 5.31, 1.28], [1.54, 8.11, 1.36], [-0.93, 9.45, 1.35], [-0.8, 12.27, 1.35], [1.55, 12.28, 3.57], [-3.24, 9.46, 3.61], [6.33, 3.98, 3.48], [1.52, 1.22, 3.56], [3.92, 8.07, 3.57], [-0.84, 5.33, 3.48], [-3.21, 12.28, 3.55], [-0.9, 13.61, 3.47], [1.56, 3.99, 3.5], [3.87, 5.3, 3.46], [-0.86, 8.1, 3.48], [1.5, 9.44, 3.57], [-4.45, 7.43, 5.66], [-4.38, 10.21, 5.68], [-6.87, 11.59, 5.62], [0.38, 1.93, 5.66], [-2.06, 3.2, 5.68], [-2.14, 5.79, 5.5], [-2.09, 11.52, 5.67], [-2.05, 14.25, 5.59], [2.68, 3.23, 5.62], [2.75, 6.02, 5.6], [0.46, 7.62, 5.47], [0.36, 10.23, 5.69], [2.91, 10.36, 7.8], [-1.84, 5.99, 10.32], [0.28, 14.38, 7.65], [-4.48, 11.56, 7.84], [5.11, 6.0, 7.79], [0.27, 3.2, 7.78], [-1.97, 10.25, 7.8], [0.32, 11.57, 7.8], [2.78, 1.89, 7.82], [5.14, 3.19, 7.62], [-0.83, 6.71, 7.11], [2.51, 7.2, 7.77], [-4.34, 4.69, 9.86], [-3.78, 8.74, 10.62], [-5.78, 9.62, 9.6], [-5.66, 12.1, 10.11], [6.12, 5.19, 10.09], [-0.96, 3.74, 10.22], [-0.73, 9.7, 10.24], [-0.7, 12.37, 10.1], [-3.25, 13.73, 10.11], [4.08, 3.83, 9.57], [2.09, 4.69, 10.61], [0.14, 7.45, 10.32], [-1.64, 13.46, 12.32], [-0.21, 11.03, 12.34], [1.31, 8.64, 12.24], [2.76, 6.15, 12.52], [4.16, 3.53, 12.1], [-4.45, 12.9, 12.26], [-3.01, 10.39, 12.53], [-1.58, 7.95, 12.24], [-0.08, 5.49, 12.21], [1.33, 3.03, 12.52], [-5.85, 9.87, 12.13], [-4.43, 7.28, 12.53], [-2.96, 4.8, 12.26], [-1.47, 2.39, 12.32], [-7.26, 12.34, 12.31], [-0.91, 14.97, 14.61], [0.55, 12.51, 14.64], [1.97, 10.01, 14.7], [3.5, 7.59, 14.67], [4.89, 5.04, 14.59], [-3.73, 14.42, 14.58], [-2.31, 11.96, 14.67], [-0.86, 9.47, 14.66], [0.6, 7.03, 14.57], [2.06, 4.52, 14.64], [-5.18, 11.35, 14.62], [-3.73, 8.9, 14.71], [-2.23, 6.43, 14.61], [-0.8, 3.97, 14.62], [0.6, 1.42, 14.66], [-7.31, 12.34, 16.91], [-5.86, 9.88, 16.98], [-4.42, 7.4, 16.99], [-2.92, 4.94, 16.92], [-1.51, 2.44, 16.93], [4.18, 3.52, 16.89], [-1.62, 13.46, 16.89], [-0.14, 11.0, 16.94], [1.32, 8.55, 16.94], [2.79, 6.08, 16.87], [-4.47, 12.85, 16.94], [-3.03, 10.41, 16.94], [-1.52, 7.94, 16.91], [-0.1, 5.5, 16.88], [1.3, 2.93, 16.87], [-0.87, 15.01, 1.3], [3.89, 6.74, 1.38], [1.43, 10.88, 1.52], [1.57, 2.57, 1.39], [-0.86, 6.7, 1.3], [-3.16, 10.84, 1.52], [-5.6, 10.86, 3.57], [-0.84, 2.58, 3.51], [-3.24, 6.74, 3.55], [3.92, 2.6, 3.49], [1.54, 6.69, 3.46], [-0.85, 10.86, 3.52], [0.31, 12.93, 5.64], [5.09, 4.65, 5.6], [2.71, 8.79, 5.72], [-4.45, 12.92, 5.66], [0.33, 4.7, 5.69], [-2.01, 8.73, 5.73], [-4.41, 8.85, 7.77], [0.36, 0.54, 7.84], [-2.19, 4.57, 7.91], [-2.05, 12.91, 7.84], [2.72, 4.58, 7.72], [0.5, 8.86, 7.93], [1.58, 11.08, 9.93], [-0.9, 14.98, 9.86], [3.83, 6.5, 9.91], [-3.16, 11.07, 9.93], [1.45, 2.37, 9.92], [-2.09, 7.93, 8.86], [0.41, 5.51, 8.86]], "top_of_the_easiest_route_A": [[-0.08, 14.17, 21.45], [-5.1, 11.43, 21.92], [4.36, 6.06, 21.52], [-0.28, 2.97, 21.53], [1.97, 9.99, 21.92], [-3.04, 7.26, 21.47], [2.06, 1.67, 21.46], [4.44, 3.23, 21.32], [-0.37, 5.79, 21.33], [2.01, 7.35, 21.45], [-2.85, 10.27, 21.32], [-0.29, 11.15, 21.32], [0.56, 1.54, 19.22], [-5.24, 11.35, 19.42], [-3.63, 8.83, 19.3], [-2.12, 6.43, 19.22], [-0.77, 4.05, 19.29], [4.84, 4.96, 19.28], [-1.02, 14.98, 19.21], [0.49, 12.58, 19.29], [2.1, 10.06, 19.42], [3.51, 7.47, 19.22], [-3.79, 14.38, 19.24], [-2.35, 11.87, 19.16], [-0.79, 9.54, 19.17], [0.66, 7.02, 19.24], [2.04, 4.51, 18.84], [-0.28, 0.28, 21.6], [-2.76, 4.61, 21.6], [-5.12, 8.64, 21.68], [2.04, 4.51, 21.45], [-0.44, 8.49, 21.57], [-2.7, 12.93, 21.56], [1.47, 13.59, 1.47], [-5.63, 12.24, 1.52], [6.24, 5.34, 1.36], [-0.78, 3.92, 1.35], [3.91, 9.43, 1.5], [-3.2, 8.11, 1.46], [-3.27, 13.59, 1.38], [3.99, 3.96, 1.29], [1.49, 5.29, 1.27], [1.54, 8.1, 1.35], [-0.92, 9.44, 1.34], [-0.79, 12.26, 1.34], [1.58, 12.25, 3.58], [-3.24, 9.43, 3.6], [6.37, 3.96, 3.49], [1.56, 1.21, 3.57], [3.97, 8.06, 3.54], [-0.84, 5.29, 3.45], [-3.18, 12.27, 3.56], [-0.86, 13.59, 3.5], [1.62, 3.97, 3.46], [3.9, 5.28, 3.47], [-0.8, 8.09, 3.45], [1.51, 9.4, 3.54], [-4.37, 7.41, 5.66], [-4.32, 10.17, 5.73], [-6.83, 11.56, 5.64], [0.41, 1.88, 5.7], [-2.07, 3.2, 5.68], [-1.97, 5.88, 5.6], [-2.05, 11.53, 5.67], [-2.01, 14.24, 5.63], [2.7, 3.21, 5.64], [2.76, 5.98, 5.58], [0.34, 7.35, 5.53], [0.4, 10.19, 5.63], [2.8, 10.14, 7.64], [-1.93, 7.18, 7.66], [0.34, 14.36, 7.67], [-4.37, 11.53, 7.88], [5.11, 5.98, 7.79], [0.24, 3.22, 7.86], [-1.81, 10.24, 7.78], [0.56, 11.5, 7.88], [2.82, 1.88, 7.82], [5.17, 3.21, 7.66], [0.36, 5.96, 7.53], [2.62, 7.26, 7.78], [-2.03, 6.07, 10.3], [-3.82, 8.94, 10.94], [-5.62, 9.64, 9.6], [-5.57, 12.08, 10.14], [6.07, 5.2, 10.06], [-0.89, 3.86, 10.19], [-1.96, 8.5, 9.53], [-0.56, 12.46, 10.25], [-3.2, 13.75, 10.14], [3.98, 3.82, 9.57], [1.84, 4.76, 10.42], [2.25, 8.52, 9.86], [-1.67, 13.55, 12.37], [-0.25, 11.1, 12.43], [1.17, 8.62, 12.27], [2.62, 6.17, 12.4], [4.09, 3.62, 12.08], [-4.49, 13.02, 12.29], [-3.01, 10.55, 12.68], [-1.59, 8.01, 12.2], [-0.24, 5.54, 12.26], [1.22, 3.13, 12.42], [-5.91, 10.02, 12.17], [-4.55, 7.32, 12.64], [-3.1, 4.84, 12.21], [-1.58, 2.44, 12.26], [-7.3, 12.43, 12.29], [-0.94, 15.05, 14.62], [0.51, 12.57, 14.67], [1.92, 10.01, 14.74], [3.42, 7.6, 14.62], [4.82, 5.1, 14.56], [-3.79, 14.5, 14.58], [-2.34, 12.05, 14.74], [-0.9, 9.48, 14.67], [0.53, 7.03, 14.58], [1.99, 4.56, 14.6], [-5.22, 11.43, 14.64], [-3.76, 8.94, 14.77], [-2.29, 6.45, 14.6], [-0.88, 4.0, 14.6], [0.55, 1.49, 14.63], [-7.34, 12.37, 16.9], [-5.88, 9.91, 16.99], [-4.43, 7.41, 17.01], [-2.95, 4.94, 16.92], [-1.54, 2.46, 16.92], [4.15, 3.56, 16.87], [-1.63, 13.5, 16.91], [-0.16, 11.02, 16.95], [1.29, 8.56, 16.95], [2.76, 6.09, 16.85], [-4.5, 12.89, 16.94], [-3.06, 10.43, 16.97], [-1.56, 7.95, 16.92], [-0.14, 5.51, 16.88], [1.26, 2.96, 16.86], [-0.87, 14.99, 1.31], [3.89, 6.72, 1.37], [1.43, 10.86, 1.51], [1.58, 2.54, 1.38], [-0.86, 6.68, 1.3], [-3.15, 10.83, 1.51], [-5.56, 10.84, 3.6], [-0.8, 2.56, 3.53], [-3.2, 6.69, 3.55], [3.97, 2.58, 3.51], [1.56, 6.67, 3.44], [-0.84, 10.85, 3.5], [0.36, 12.88, 5.68], [5.11, 4.63, 5.61], [2.72, 8.71, 5.64], [-4.41, 12.88, 5.68], [0.36, 4.56, 5.57], [-1.96, 8.76, 5.65], [-4.14, 8.77, 7.83], [0.41, 0.49, 7.86], [-2.09, 4.61, 7.94], [-1.95, 12.9, 7.9], [2.61, 4.62, 7.75], [0.37, 8.72, 7.66], [-0.84, 14.98, 9.86], [3.82, 6.48, 9.91], [-3.0, 11.08, 9.97], [1.48, 2.3, 9.91], [0.32, 6.89, 9.78], [2.41, 10.98, 9.91], [-0.09, 9.98, 9.97]]}, "notes_on_the_results": {"doubts": ["For the Ti interstitial, in the perfect crystal: its route in any direction passes a form with an atom on another element's site, and such routes weren't sought systematically."]}, "run_times": ["search for forms and paths on the learned potential PET-MAD (169 atoms): 10,344 s on 16 vCPUs (AMD EPYC).", "r²SCAN relaxations of forms, paths and saddles in the DFT code, 28 runs (97 to 169 atoms): 78 to 6,250 s each on 8 vCPUs (AMD EPYC, AMD EPYC 9755, Intel Xeon).", "search for forms and paths on the learned potential PET-MAD, 13 runs (97 to 169 atoms): 3 to 2,618 s each on 8 vCPUs (AMD EPYC, Intel Xeon).", "r²SCAN single point, with a search for lower electronic states, in the DFT code, 15 runs (169 atoms): 510 to 3,009 s each on 16 vCPUs (AMD EPYC, AMD EPYC 9755, Intel Xeon).", "PBEsol stresses of the perfect crystal, for its lattice, in the DFT code (6 atoms): 76 s on 16 vCPUs (AMD EPYC).", "PBEsol single point, with a search for lower electronic states, in the DFT code, 2 runs (169 atoms): 604 to 997 s each on 16 vCPUs (AMD EPYC 9755, Intel Xeon).", "RPBE stresses of the perfect crystal, for its lattice, in the DFT code (6 atoms): 59 s on 16 vCPUs (AMD EPYC).", "RPBE single point, with a search for lower electronic states, in the DFT code, 2 runs (169 atoms): 404 to 1,713 s each on 16 vCPUs (AMD EPYC, Intel Xeon).", "r²SCAN single point, with a search for lower electronic states, in the DFT code (168 atoms): 42 s on one H200.", "PBEsol single point, with a search for lower electronic states, in the DFT code (168 atoms): 21 s on one H200.", "RPBE single point, with a search for lower electronic states, in the DFT code (168 atoms): 23 s on one H200.", "r²SCAN single point, with a search for lower electronic states, in the DFT code, 12 runs (96 to 97 atoms): 224 to 751 s each on 8 vCPUs (AMD EPYC, Intel Xeon).", "PBEsol single point, with a search for lower electronic states, in the DFT code, 4 runs (96 to 97 atoms): 115 to 339 s each on 8 vCPUs (AMD EPYC, Intel Xeon).", "RPBE single point, with a search for lower electronic states, in the DFT code, 4 runs (96 to 97 atoms): 99 to 324 s each on 8 vCPUs (AMD EPYC, Intel Xeon).", "r²SCAN relaxation (97 atoms): 70 s on 8 vCPUs (AMD EPYC).", "r²SCAN relaxation (385 atoms): 18 s on one H100.", "r²SCAN single point, with a search for lower electronic states, in the DFT code, 2 runs (384 to 385 atoms): 75 to 77 s each on one H100."]}